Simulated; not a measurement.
{"reaction": "Ta(CH3O)2(OH)3 + H2O → Ta(CH3O)(OH)4 + CH3OH", "what": "Protolysis in the gas: the OH of H2O takes the place of CH3O on Ta, and that leaves with its H.", "about": "One reaction of two uncharged molecules in the gas. The first is a precursor for atomic layer or chemical vapour deposition, a fragment of one or the product of its earlier exchanges, and the other a co-reactant, etchant, by-product or radical that it may meet. Such reactions run where doses overlap, and are only analogues of those on a surface. The reaction was listed by rule, so the same pair may react faster in another way, and its molecules may never have been made. Each is taken as a monomer, though some, such as BH3 and many of Al's, dimerise. Formulas show which atoms are joined, and no multiple bonds.", "method": {"program": "PySCF 2.15.1, in Gaussian basis sets with density fitting. Elements beyond Kr have scalar-relativistic core potentials, and lighter ones no relativity.", "search": "The learned potential OrbMol-v2 searched each molecule's shapes, conformers and spins. It sought the path from random guesses with the bonds half made, and by drawing the free molecules together, and followed each saddle down on both sides. Isomers of one complex are taken to interconvert freely.", "structures": "The lowest few forms of each molecule and the lowest path's saddles were relaxed in ωB97X-D3(BJ), in def2-TZVP with def2-SVP on C and H. So were that path's intermediates, and the reactants' complex and the deepest one where the potential binds them by over 34 kJ/mol, in one whole spin. That functional also gave the harmonic vibrations (by finite differences), the dipoles, the Mayer bond orders and the Hirshfeld charges, whose free atoms are spherical, spin-restricted Hartree–Fock ones.", "energies": "Single points on those structures in def2-TZVPD, with no counterpoise correction. ωB97M-V is the main method, and each molecule has the spin that is lowest in it. Open shells are unrestricted, and so is a singlet saddle, pair's complex or molecule with a partly filled d shell, where ωB97X-D3(BJ) finds that lower. Those states were tested for stability only in that functional, from which the others start. The d⁰ molecules of Cr, Ru and Os were tested too, unless a doubt says otherwise, but are taken as open shells only where all four functionals prefer that by 8 kJ/mol or more, since exact exchange favours it. Other singlet molecules are restricted and untested. r²SCAN has no exact exchange, and usually puts barriers too low. Spin–orbit coupling is left out, but for the levels of free O, OH and halogen atoms, which are from separate first-order PBE0 runs in our DFT code.", "CCSD(T)": "On restricted Hartree–Fock orbitals with a frozen core, in def2-TZVPP, plus MP2's change on going to def2-QZVPP. It isn't extrapolated to a complete basis. Transition metals' outer s and p shells, and the d shells of Ga to Br and In to I, are correlated in these valence bases with no counterpoise correction, which overbinds their saddles and complexes (by up to 26 kJ/mol, or 39%, in a few tests in MP2).", "thermal_terms": "Ideal gases at 1 bar, of rigid rotors with unscaled harmonic vibrations, each in one conformer. The entropy of modes under about 100 cm⁻¹ is damped by Grimme's formula. All the methods share these terms.", "rates": "Transition-state theory from the free reactants over each saddle, with Eckart's tunnelling. That is in series with their meeting, as hard spheres 5 Å across, and with the products' parting, by detailed balance with such a meeting (or for a single product, with its falling apart at kT/h). They're forward rates, in the limit of high pressure, with any complex in a steady state. An error of 10 kJ/mol changes one eightfold at 300 °C. The shared entropies' error can be tenfold too, and isn't in the spread."}, "known_errors": ["Against measurements on small molecules, ωB97M-V missed three of our five marks. Its reaction enthalpies are off by 7 kJ/mol on average (8%) in 27 cases with no transition metal, which passed, and by 20 (24%) in 14 with one, which missed. Its 16 rates of abstraction are off threefold on average, which passed. Its 12 other rates are off twentyfold, and their changes between like cases by 106%, which missed. The worst are its only two of transition metals: Ti(NMe2)4 with NH3 is ten million times too slow, for no known reason, and Fe(CO)4 with H2, which changes spin, 20,000 times too fast. Its 20 activation energies are off by 7 kJ/mol (42%), which missed. In that order CCSD(T), which lacks that Ti case, is off by 6%, 16%, elevenfold, eightfold and 21%. Four more cases have no calculated rate. Nearly all the rates are of silanes and germanes, and none is of Mo, W, Ru, Rh or Ir, nor of an exchange between centres, a silylation, an addition to an oxo or a transfer of O.", "In 47 random cases with a rate, most of them small, a separate search from other random starts gave one over ten times higher in 1 (2%), by 300,000 times, and over ten times lower in 2.", "DFT refines only the potential's lowest saddle for a stage, unless that fails. "], "molecules": {"Ta(CH3O)2(OH)3": {"spin": "singlet", "reacting_bonds": ["Ta–O 1.89 Å, order 1.13"], "charges_e": ["Ta +0.87"], "dipole_D": 1.33, "symmetry_number": 1}, "H2O": {"spin": "singlet", "reacting_bonds": ["H–O 0.96 Å, order 1.00"], "dipole_D": 2.05, "symmetry_number": 2}, "Ta(CH3O)(OH)4": {"spin": "singlet", "reacting_bonds": ["Ta–O 1.92 Å, order 1.12"], "charges_e": ["Ta +0.87"], "dipole_D": 1.48, "symmetry_number": 1}, "CH3OH": {"spin": "singlet", "reacting_bonds": ["H–O 0.96 Å, order 0.98"], "dipole_D": 1.78, "symmetry_number": 1}}, "reaction_enthalpy_at_298_K_kJ_mol": {"ωB97M-V": 13.4, "PW6B95-D3(BJ)": 15.7, "PBE0-D3(BJ)": 15.1, "r²SCAN-D4": 15.1, "CCSD(T)": 17.7, "range": "4.3 kJ/mol, 28% of their mean size", "signs": "agree"}, "of_which_zero_point_kJ_mol": 2.5, "reaction_entropy_at_298_K_J_mol_K": 17.6, "ωB97M-V_reaction_free_energy_at_1_bar_kJ_mol": {"100 °C": 6.5, "200 °C": 4.3, "300 °C": 2.0, "400 °C": -0.3}, "paths": [{"whole_spin": "singlet", "tries": 224, "path": "The lowest found. A lower one may exist.", "stages": [{"saddle_between": "the reactants' complex and the products' complex, by descents on the potential, whose saddle is like this one", "imaginary_mode_cm-1": "863i", "enthalpy_over_the_free_reactants_at_298_K_kJ_mol": {"ωB97M-V": -11.5, "PW6B95-D3(BJ)": -2.2, "PBE0-D3(BJ)": -8.4, "r²SCAN-D4": -16.7, "CCSD(T)": -10.2, "range": "14.5 kJ/mol, 148% of their mean size", "signs": "agree"}, "of_which_zero_point_kJ_mol": 0.5, "entropy_at_298_K_J_mol_K": -163.0, "parting": ["Ta–O 2.18 Å, order 0.54", "H–O 1.22 Å, order 0.49"], "forming": ["Ta–O 2.20 Å, order 0.57", "H–O 1.21 Å, order 0.47"], "charge_on_the_first_reactants_atoms_e": 0.01, "structure_Å": "Ta 0.00 0.00 0.00; C 2.17 -1.86 -1.39; H 2.99 -2.29 -0.79; H 1.44 -2.65 -1.62; H 2.58 -1.47 -2.33; O 1.55 -0.83 -0.68; C 0.82 -2.33 2.01; H 0.44 -3.04 2.76; H 1.42 -2.88 1.27; H 1.47 -1.59 2.50; O -0.27 -1.66 1.38; O -1.80 0.44 0.63; H -2.22 -0.05 1.34; O -0.30 1.17 -1.48; H -1.10 1.69 -1.58; O 0.92 1.03 1.32; H 0.47 1.57 1.98; O -0.95 -1.81 -0.81; H -0.73 -2.09 0.35; H -1.90 -1.71 -0.98"}], "lowest_complexes_found": [{"what": "the reactants' complex", "enthalpy_over_the_free_reactants_at_298_K_kJ_mol": {"ωB97M-V": -43.4, "PW6B95-D3(BJ)": -38.0, "PBE0-D3(BJ)": -36.7, "r²SCAN-D4": -43.6, "range": "6.9 kJ/mol, 17% of their mean size", "signs": "agree"}, "entropy_at_298_K_J_mol_K": -143.9, "parting": ["Ta–O 1.90 Å, order 1.12", "H–O 0.97 Å, order 0.95"], "forming": ["Ta–O 2.41 Å, order 0.32", "H–O 2.91 Å, order 0.00"], "charge_on_the_first_reactants_atoms_e": -0.15}]}], "rates": {"°C": [100, 200, 300, 400], "log10_rate_constant_cm3_per_molecule_and_s": {"ωB97M-V": [-13.3, -13.3, -13.4, -13.3], "PW6B95-D3(BJ)": [-14.6, -14.4, -14.2, -14.0], "PBE0-D3(BJ)": [-13.7, -13.7, -13.6, -13.6], "r²SCAN-D4": [-12.5, -12.8, -12.9, -12.9], "CCSD(T)": [-13.5, -13.5, -13.5, -13.4], "range": [2.1, 1.6, 1.3, 1.1]}, "ωB97M-V_log10_chance_per_collision": [-4.0, -4.1, -4.2, -4.2], "ωB97M-V_limited_at_300_°C_by": "a saddle", "ωB97M-V_tunnelling_factor_at_the_highest_saddle": [1.0, 1.0, 1.0, 1.0]}, "doubts": ["Some of these results are doubtful; see the notes after them."], "notes_on_the_results": {"doubts": ["Its highest saddle lies below the free reactants in electronic energy, where transition-state theory overstates the rate. No barrier was sought on the way into the complex before it."]}, "run_times": ["search over shapes, conformers and spins, with the learned potential OrbMol-v2, 4 runs (3 to 17 atoms): 12 to 105 s each on 4 vCPUs (AMD EPYC, Intel Xeon).", "ωB97X-D3(BJ) relaxations and vibrations, and single points in four functionals, in PySCF, 2 runs (14 to 17 atoms): 1,823 to 2,359 s each on 8 vCPUs (AMD EPYC).", "ωB97X-D3(BJ) relaxations and vibrations, and single points in four functionals, in PySCF, 2 runs (3 to 6 atoms): 18 to 31 s each on 4 vCPUs (AMD EPYC).", "search for a reaction's path, with the learned potential OrbMol-v2, 2 runs (20 atoms): 412 to 756 s each on 16 vCPUs (AMD EPYC, Intel Xeon).", "ωB97X-D3(BJ) saddle search and vibrations, and single points in four functionals, in PySCF (20 atoms): 1,063 s on 16 vCPUs (Intel Xeon).", "ωB97X-D3(BJ) relaxation of a complex, its vibrations, and single points in four functionals, in PySCF (20 atoms): 2,933 s on 16 vCPUs (AMD EPYC).", "CCSD(T) in a triple-zeta basis, and MP2 in that and a quadruple-zeta one, in PySCF, 2 runs (17 to 20 atoms): 5,330 to 5,504 s each on 32 vCPUs (AMD EPYC, Intel Xeon).", "CCSD(T) in a triple-zeta basis, and MP2 in that and a quadruple-zeta one, in PySCF, 2 runs (3 to 6 atoms): 5 to 21 s each on 4 vCPUs (AMD EPYC).", "CCSD(T) in a triple-zeta basis, and MP2 in that and a quadruple-zeta one, in PySCF (14 atoms): 3,217 s on 16 vCPUs (AMD EPYC)."]}